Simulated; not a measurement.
{"formula": "Mg3NpN4", "space_group": "I4/mmm", "property": "Bader charges", "method": {"name": "r²SCAN, with Bader's analysis of the density", "program": "our DFT code", "known_error": "In our tests on over 100 crystals, our DFT code's and VASP's mean charges of an element differed by 0.01 e in the median, and by about 0.3 e at most, in perchlorates, where our DFT code's match a calculation with all the electrons."}, "notes": ["A Bader charge is not an oxidation state: in a salt it's usually smaller, and in an alloy it also counts how the atoms share the space.", "Our own script averages the atoms' charges, and gives any maximum of the density on a bond between two like atoms of a non-metal or metalloid to those atoms.", "The values leave out spin–orbit coupling.", "The remaining notes are on the crystal's structure and ground state.", "A partly filled 5f shell has several states in r²SCAN, and a calculation can end in one that is up to 0.1 eV per atom above the lowest, with another gap and another ranking of the magnetic orders.", "The ground state's moments on neptunium are the spins alone, without the orbital moments that spin–orbit coupling brings. The real moments on neptunium, and their order, may be quite different, or they may vanish.", "r²SCAN puts the filled 5f levels of neptunium too high and the empty ones too low, so the real gap may be much wider than r²SCAN's.", "With spin–orbit coupling a gap in r²SCAN is usually too narrow, so it needn't be nearer the real one than the gap without.", "r²SCAN can choose the wrong magnetic order, or give one to a crystal that really has none."], "values": {"mean_charges_e": {"Mg": 1.71, "Np": 2.27, "N": -1.85}, "mean_basin_volumes_Å3": {"Mg": 4.9, "Np": 14.3, "N": 15.2}}, "structure": {"cell": {"a": 4.54, "c": 8.716}, "sites": [["Mg", "2a", 0, 0, 0], ["Mg", "4d", 0, 0.5, 0.25], ["Np", "2b", 0, 0, 0.5], ["N", "4c", 0, 0.5, 0], ["N", "4e", 0, 0, 0.2695]], "relaxed_in": "r²SCAN", "starting_structure": "a guess, made by putting other elements into another crystal's structure, and relaxing or resizing it with learned potentials"}, "ground_state": {"method": "r²SCAN", "program": "our DFT code", "energy_above_hull_meV_per_atom": 0, "magnetic_order": "antiferromagnetic"}, "run_times": {"this_property": ["Our DFT code, r²SCAN single point with Bader charges (16 atoms, 216 k-points, spin-polarised): 17 s on 16 vCPUs (Intel Xeon)."]}}